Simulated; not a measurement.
{"material": "F-43m NbFeSb(110) on R-3m RbDyO₂(0001)", "family": "junctions of semiconductors and insulators", "design": {"substrate": "RbDyO2", "film": "NbFeSb", "fit": 1}, "method": "One abrupt interface between two stoichiometric slabs in vacuum, at 0 K, with the film strained to the substrate. Indices are on the axes of each space group's standard setting. Each crystal was relaxed beforehand in r²SCAN+rVV10 in VASP. The learned potential PET-MAD ranked its faces and endings, and with D3 chose the arrangement, and but for magnetic metals and some other magnets set the film's thinning and inner displacements and each slab's far face, which DFT holds as they are. r²SCAN+rVV10 in our DFT code (PAW, 480 eV, dipole correction) relaxed up to 6 Å on each side of the interface, and the same atoms of each slab alone, for up to three pairs of endings. The values are those of the pair with the highest work of separation less the cost of its two cuts, which is the potential's less what the bare slabs gain in DFT. Band edges are those of the unstrained bulk crystals in HSE06, plus any spin–orbit shift from r²SCAN in VASP, lined up by the atoms' potentials in each slab's middle, and followed to the interface along any field there.", "check_against_measurements": {"summary": "The valence offsets were compared with published measurements on 103 pairs, whatever face was measured, and the conduction offsets on 40, many of them derived from measured gaps. They were 0.91 and 0.93 eV off (root mean square). Half of the valence offsets were within 0.38 eV, but 19 missed by over 1 eV, and the worst by 3.9 eV. Sorted afterwards, those with a face that is said to be made neutral by a partly filled plane, or with a warning of a field, did no better than predicting no change, and those with a gap of over 6 eV were about 1.2 eV off. The work and the dipole are unchecked. About a fifth of the library was added after this comparison: most of its magnets, ordered alloys and semimetals, every crystal of over 24 atoms, and those with Pr, Nd or a noble gas.", "properties": {"valence offset": {"bar": "missed, with a mean error in a change of 0.92 eV, against a bar of 0.35 and 1.76 for predicting no change", "least_change_taken_as_resolved": "0.95 eV"}, "conduction offset": {"bar": "missed, with a mean error in a change of 0.70 eV, against a bar of 0.35 and 1.42 for predicting no change", "least_change_taken_as_resolved": "0.95 eV"}}}, "known_limit": "Where our DFT code holds a lanthanide's 4f shell in the core, it uses pslibrary's PAW files with an added f projector. That projector was set by agreement with VASP, so a repeat in VASP isn't wholly independent. Our DFT code often warns that a k-mesh, which is shifted off Γ, lacks the crystal's symmetry. For 107 bulk crystals with that warning, the HSE06 gaps were within 0.1 eV of VASP's. Its effect on the slabs is untested.", "warnings": ["The 4f electrons of Dy are held in the core, as for a trivalent atom, by pslibrary's PAW files with an added f projector that was set by agreement with VASP.", "Nothing tests how far the two crystals would react in time, or whether this interface could be grown. Other faces, endings or oxygen contents can give very different values."], "caution": "Some of these results are doubtful; see the notes after them.", "substrate": {"formula": "RbDyO2", "space_group": "R-3m", "lattice_lengths_A": [3.466, 3.466, 19.428], "face": "(0001)", "cells_in_the_ending": 2, "outer_planes_before_relaxing": "Rb, O₂ at 2.1 Å", "on_the_relaxed_bare_face": "each element's outermost atom lies at a depth of 0.0 Å for Rb, 1.8 Å for O and 2.9 Å for Dy", "hse06_gap_eV": 5.04, "r2scan_rvv10_gap_without_spin_orbit_coupling_eV": 4.04, "spin_orbit_coupling_included": true, "bare_ionisation_energy_eV": 2.27, "bare_electron_affinity_eV": -2.76}, "film": {"formula": "NbFeSb", "space_group": "F-43m", "lattice_lengths_A": [5.91, 5.91, 5.91], "face": "(110)", "cells_in_the_ending": 1, "outer_planes_before_relaxing": "NbFeSb, NbFeSb at 2.1 Å", "on_the_relaxed_bare_face": "each element's outermost atom lies at a depth of 0.0 Å for Sb, 0.3 Å for Nb and 0.3 Å for Fe", "note": "The lattice lengths are the unstrained crystal's, and the bare levels the strained film's.", "hse06_gap_eV": 1.26, "r2scan_rvv10_gap_without_spin_orbit_coupling_eV": 0.75, "spin_orbit_coupling_included": true, "bare_ionisation_energy_eV": 4.72, "bare_electron_affinity_eV": 3.46}, "fit": "4 cells of NbFeSb(110) on 10 of RbDyO₂(0001), with [001] along [1-100], in 104.1 Å² and 252 atoms; the film is strained by +3.7% and +1.6% in the plane and −2.2% along its normal", "values": {"valence_offset_eV": 0.13, "conduction_offset_eV": -3.65, "work_of_separation_J_per_m2": 0.35, "shortest_distance_across_A": 3.68, "interface_dipole_eV": 2.57, "alignment": "between types I and II, as the two valence edges are nearly level"}, "standard_errors": {}, "definitions": {"valence_offset_eV": "The film's valence edge less the substrate's.", "conduction_offset_eV": "The film's conduction edge less the substrate's.", "work_of_separation_J_per_m2": "The energy to part the interface into two relaxed slabs, with the film still strained.", "shortest_distance_across_A": "The shortest distance between an atom of the substrate and one of the film.", "interface_dipole_eV": "How far joining raises the film's levels against the substrate's, from where a common vacuum level puts them."}, "search": ["the learned potential PET-MAD, with D3's dispersion, relaxed 32 placings, and has a work of separation of 0.52 J/m² for this one", "RbDyO₂(0001) is made neutral by a partly filled outer plane, and ends, before relaxing and in 2 cells of its face, in Rb, O₂ at 2.1 Å", "NbFeSb ends, before relaxing and in one cell of its face, in NbFeSb, NbFeSb at 2.1 Å", "the potential has no spin, and was given Y in place of Dy"], "other_endings": [], "bonding": "shortest distance across 3.68 Å (Sb–Rb, the film's atom first); contacts within 1.17 times their covalent radii and 0.7 Å of both atoms' shortest: Sb–Rb 4.8 per nm² at 3.68–4.04 Å, Fe–Rb 3.8 per nm² at 3.82–4.12 Å, Nb–Rb 2.9 per nm² at 4.30–4.41 Å", "structure": {"cell_A": [[-5.2, -3.002, 0.0], [8.666, -15.01, 0.0], [0.0, 0.0, 57.6]], "symbols": "Rb O O Dy Dy O O Rb Rb O O Dy Dy O O Rb Rb O O Dy Dy O O Rb Rb O O Dy Dy O O Rb Rb O O Dy Dy O O Rb Rb O O Dy Dy O O Rb Rb O O Dy Dy O O Rb Rb O O Dy Dy O O Rb Rb O O Dy Dy O O Rb Rb O O Dy Dy O O Rb Rb O O Dy Dy O O Rb Rb O O Dy Dy O O Rb Rb O O Dy Dy O O Rb Rb O O Dy Dy O O Rb Rb O O Dy Dy O O Rb Nb Fe Sb Nb Fe Sb Nb Fe Sb Nb Fe Sb Nb Fe Sb Nb Fe Sb Nb Fe Sb Nb Fe Sb Nb Fe Sb Nb Fe Sb Nb Fe Sb Nb Fe Sb Nb Fe Sb Nb Fe Sb Nb Fe Sb Nb Fe Sb Nb Fe Sb Nb Fe Sb Nb Fe Sb Nb Fe Sb Nb Fe Sb Nb Fe Sb Nb Fe Sb Nb Fe Sb Nb Fe Sb Nb Fe Sb Nb Fe Sb Nb Fe Sb Nb Fe Sb Nb Fe Sb Nb Fe Sb Nb Fe Sb Nb Fe Sb Nb Fe Sb Nb Fe Sb Nb Fe Sb Nb Fe Sb Nb Fe Sb Nb Fe Sb Nb Fe Sb Nb Fe Sb Nb Fe Sb Nb Fe Sb Nb Fe Sb", "substrate_atoms": 120, "positions_from_the_learned_potential_A": [[3.34, -12.09, 7.18], [1.77, -12.98, 9.12], [5.13, -13.05, 9.01], [5.21, -11.0, 10.11], [1.72, -11.01, 10.25], [3.49, -11.99, 11.37], [5.16, -9.03, 11.32], [5.2, -13.01, 13.42], [1.73, -13.01, 13.42], [3.47, -14.01, 15.51], [5.2, -11.01, 15.51], [-0.0, -12.01, 16.66], [3.47, -12.01, 16.66], [3.47, -10.01, 17.8], [1.73, -13.01, 17.8], [5.2, -11.01, 19.9], [3.47, -14.01, 19.9], [3.45, -12.01, 21.86], [1.76, -14.99, 21.91], [1.72, -13.01, 23.17], [3.47, -10.0, 23.03], [5.16, -11.03, 24.12], [1.8, -10.97, 24.22], [3.62, -11.91, 26.13], [1.6, -9.08, 7.18], [0.04, -9.98, 9.12], [3.4, -10.04, 9.01], [3.47, -8.0, 10.11], [-0.02, -8.01, 10.25], [1.75, -8.99, 11.37], [3.43, -6.02, 11.32], [3.47, -10.01, 13.42], [-0.0, -10.01, 13.42], [1.73, -11.01, 15.51], [3.47, -8.01, 15.51], [-1.73, -9.01, 16.66], [1.73, -9.01, 16.66], [1.73, -7.0, 17.8], [-0.0, -10.01, 17.8], [3.47, -8.01, 19.9], [1.73, -11.01, 19.9], [1.71, -9.01, 21.87], [0.03, -11.98, 21.91], [-0.02, -10.01, 23.18], [1.74, -6.99, 23.05], [3.43, -8.03, 24.14], [0.06, -7.97, 24.24], [1.87, -8.95, 26.16], [-0.13, -6.08, 7.18], [-1.69, -6.98, 9.12], [1.66, -7.04, 9.01], [1.74, -5.0, 10.11], [-1.75, -5.01, 10.25], [0.02, -5.99, 11.37], [1.69, -3.02, 11.32], [1.73, -7.0, 13.42], [-1.73, -7.0, 13.42], [-0.0, -8.01, 15.51], [1.73, -5.0, 15.51], [-3.47, -6.0, 16.66], [-0.0, -6.0, 16.66], [-0.0, -4.0, 17.8], [-1.73, -7.0, 17.8], [1.73, -5.0, 19.9], [-0.0, -8.01, 19.9], [-0.02, -6.01, 21.89], [-1.7, -8.98, 21.93], [-1.75, -7.01, 23.19], [0.01, -4.0, 23.07], [1.69, -5.03, 24.16], [-1.68, -4.97, 24.25], [0.1, -5.95, 26.21], [-1.86, -3.08, 7.18], [-3.43, -3.98, 9.12], [-0.07, -4.04, 9.01], [0.01, -2.0, 10.11], [5.18, -17.02, 10.25], [-1.71, -2.99, 11.37], [8.63, -15.03, 11.32], [-0.0, -4.0, 13.42], [-3.47, -4.0, 13.42], [-1.73, -5.0, 15.51], [-0.0, -2.0, 15.51], [-5.2, -3.0, 16.66], [-1.73, -3.0, 16.66], [-1.73, -1.0, 17.8], [-3.47, -4.0, 17.8], [-0.0, -2.0, 19.9], [-1.73, -5.0, 19.9], [-1.76, -3.02, 21.88], [-3.44, -5.98, 21.93], [-3.48, -4.01, 23.18], [-1.72, -1.0, 23.05], [-0.05, -2.02, 24.16], [5.25, -16.97, 24.24], [-1.69, -2.92, 26.21], [5.07, -15.09, 7.18], [3.51, -15.98, 9.12], [6.86, -16.05, 9.01], [6.94, -14.0, 10.11], [3.45, -14.02, 10.25], [5.22, -15.0, 11.37], [6.89, -12.03, 11.32], [-1.73, -1.0, 13.42], [3.47, -16.01, 13.42], [-3.47, -2.0, 15.51], [6.93, -14.01, 15.51], [1.73, -15.01, 16.66], [5.2, -15.01, 16.66], [5.2, -13.01, 17.8], [3.47, -16.01, 17.8], [6.93, -14.01, 19.9], [5.2, -17.01, 19.9], [5.18, -15.02, 21.87], [3.5, -17.99, 21.92], [3.45, -16.02, 23.18], [5.21, -13.0, 23.03], [6.89, -14.03, 24.13], [3.53, -13.96, 24.22], [5.31, -14.9, 26.15], [3.05, -7.06, 50.12], [2.85, -9.68, 50.07], [0.44, -8.57, 50.42], [1.58, -10.41, 48.28], [-0.89, -9.34, 48.22], [4.19, -8.9, 48.16], [3.07, -7.04, 46.13], [2.84, -9.68, 46.13], [0.49, -8.54, 46.19], [1.57, -10.42, 44.12], [-0.83, -9.3, 44.12], [4.19, -8.9, 44.12], [3.08, -7.04, 42.07], [2.85, -9.68, 42.07], [0.5, -8.53, 42.07], [1.57, -10.42, 40.03], [-0.83, -9.3, 40.03], [4.19, -8.9, 40.03], [3.08, -7.04, 37.98], [2.85, -9.68, 37.98], [0.5, -8.53, 37.98], [1.57, -10.42, 35.94], [-0.83, -9.3, 35.94], [4.19, -8.9, 35.94], [3.07, -7.04, 33.92], [2.84, -9.68, 33.93], [0.49, -8.53, 33.86], [1.58, -10.41, 31.77], [-0.89, -9.33, 31.83], [4.2, -8.9, 31.91], [3.01, -7.08, 29.96], [2.86, -9.68, 29.98], [0.4, -8.59, 29.62], [5.21, -10.81, 50.12], [5.02, -13.44, 50.07], [2.6, -12.32, 50.42], [3.75, -14.16, 48.28], [1.27, -13.09, 48.22], [6.36, -12.65, 48.16], [5.24, -10.8, 46.13], [5.01, -13.43, 46.13], [2.66, -12.29, 46.19], [3.73, -14.17, 44.12], [1.33, -13.05, 44.12], [6.35, -12.66, 44.12], [5.25, -10.79, 42.07], [5.02, -13.43, 42.07], [2.67, -12.28, 42.07], [3.73, -14.17, 40.03], [1.33, -13.05, 40.03], [6.35, -12.66, 40.03], [5.25, -10.79, 37.98], [5.02, -13.43, 37.98], [2.67, -12.28, 37.98], [3.73, -14.17, 35.94], [1.33, -13.05, 35.94], [6.35, -12.66, 35.94], [5.24, -10.8, 33.92], [5.01, -13.43, 33.92], [2.66, -12.29, 33.87], [3.75, -14.16, 31.77], [1.28, -13.09, 31.84], [6.37, -12.65, 31.9], [5.17, -10.84, 29.96], [5.02, -13.43, 29.99], [2.56, -12.35, 29.63], [7.38, -14.56, 50.12], [-1.48, -2.18, 50.07], [4.77, -16.08, 50.42], [-2.75, -2.9, 48.28], [3.44, -16.84, 48.22], [-0.14, -1.4, 48.16], [7.41, -14.55, 46.13], [-1.49, -2.18, 46.13], [4.83, -16.04, 46.19], [-2.77, -2.91, 44.12], [3.5, -16.81, 44.12], [-0.15, -1.4, 44.12], [7.42, -14.54, 42.07], [-1.48, -2.17, 42.07], [4.84, -16.03, 42.07], [-2.77, -2.91, 40.03], [3.5, -16.81, 40.03], [-0.15, -1.4, 40.03], [7.42, -14.54, 37.98], [-1.48, -2.17, 37.98], [4.84, -16.03, 37.98], [-2.77, -2.91, 35.94], [3.5, -16.81, 35.94], [-0.15, -1.4, 35.94], [7.41, -14.55, 33.92], [-1.49, -2.18, 33.92], [4.83, -16.04, 33.87], [-2.75, -2.91, 31.77], [3.45, -16.84, 31.83], [-0.13, -1.4, 31.9], [7.35, -14.59, 29.96], [-1.47, -2.17, 29.98], [4.75, -16.1, 29.63], [0.88, -3.31, 50.12], [0.68, -5.93, 50.07], [-1.73, -4.82, 50.42], [-0.58, -6.66, 48.28], [-3.06, -5.58, 48.22], [2.03, -5.15, 48.16], [0.91, -3.29, 46.13], [0.68, -5.93, 46.13], [-1.67, -4.78, 46.19], [-0.6, -6.66, 44.12], [-3.0, -5.55, 44.12], [2.02, -5.15, 44.12], [0.92, -3.29, 42.07], [0.68, -5.92, 42.07], [-1.66, -4.78, 42.07], [-0.6, -6.66, 40.03], [-3.0, -5.55, 40.03], [2.02, -5.15, 40.03], [0.92, -3.29, 37.98], [0.68, -5.92, 37.98], [-1.66, -4.78, 37.98], [-0.6, -6.66, 35.94], [-3.0, -5.55, 35.94], [2.02, -5.15, 35.94], [0.91, -3.29, 33.92], [0.68, -5.93, 33.92], [-1.67, -4.78, 33.87], [-0.58, -6.65, 31.77], [-3.05, -5.58, 31.83], [2.03, -5.14, 31.9], [0.84, -3.33, 29.95], [0.7, -5.92, 29.98], [-1.76, -4.84, 29.61]], "relaxed_positions_A": [[3.34, -12.09, 7.18], [1.77, -12.98, 9.12], [5.13, -13.05, 9.01], [5.21, -11.0, 10.11], [1.72, -11.01, 10.25], [3.49, -11.99, 11.37], [5.16, -9.03, 11.32], [5.2, -13.01, 13.42], [1.73, -13.01, 13.42], [3.47, -14.01, 15.51], [5.2, -11.01, 15.51], [0.0, -12.01, 16.66], [3.47, -12.01, 16.66], [3.47, -10.01, 17.8], [1.73, -13.01, 17.8], [5.2, -11.01, 19.9], [3.47, -14.01, 19.9], [3.43, -12.02, 21.93], [1.77, -14.99, 21.99], [1.72, -13.02, 23.2], [3.47, -10.0, 23.05], [5.15, -11.04, 24.16], [1.79, -10.98, 24.27], [3.58, -11.95, 26.12], [1.6, -9.08, 7.18], [0.04, -9.98, 9.12], [3.4, -10.04, 9.01], [3.47, -8.0, 10.11], [-0.02, -8.01, 10.25], [1.75, -8.99, 11.37], [3.43, -6.02, 11.32], [3.47, -10.01, 13.42], [0.0, -10.01, 13.42], [1.73, -11.01, 15.51], [3.47, -8.01, 15.51], [-1.73, -9.01, 16.66], [1.73, -9.01, 16.66], [1.73, -7.0, 17.8], [0.0, -10.01, 17.8], [3.47, -8.01, 19.9], [1.73, -11.01, 19.9], [1.7, -9.02, 21.94], [0.03, -11.99, 21.99], [-0.02, -10.02, 23.21], [1.73, -7.0, 23.08], [3.41, -8.04, 24.18], [0.06, -7.98, 24.29], [1.83, -8.98, 26.16], [-0.13, -6.08, 7.18], [-1.69, -6.98, 9.12], [1.66, -7.04, 9.01], [1.74, -5.0, 10.11], [-1.75, -5.01, 10.25], [0.02, -5.99, 11.37], [1.69, -3.02, 11.32], [1.73, -7.0, 13.42], [-1.73, -7.0, 13.42], [0.0, -8.01, 15.51], [1.73, -5.0, 15.51], [-3.47, -6.0, 16.66], [0.0, -6.0, 16.66], [0.0, -4.0, 17.8], [-1.73, -7.0, 17.8], [1.73, -5.0, 19.9], [0.0, -8.01, 19.9], [-0.04, -6.02, 21.96], [-1.71, -8.99, 22.01], [-1.76, -7.02, 23.22], [-0.0, -4.0, 23.09], [1.67, -5.04, 24.19], [-1.68, -4.97, 24.3], [0.06, -5.98, 26.2], [-1.86, -3.08, 7.18], [-3.43, -3.98, 9.12], [-0.07, -4.04, 9.01], [0.01, -2.0, 10.11], [5.18, -17.02, 10.25], [-1.71, -2.99, 11.37], [8.63, -15.03, 11.32], [0.0, -4.0, 13.42], [-3.47, -4.0, 13.42], [-1.73, -5.0, 15.51], [0.0, -2.0, 15.51], [-5.2, -3.0, 16.66], [-1.73, -3.0, 16.66], [-1.73, -1.0, 17.8], [-3.47, -4.0, 17.8], [0.0, -2.0, 19.9], [-1.73, -5.0, 19.9], [-1.77, -3.02, 21.95], [-3.44, -5.99, 22.01], [-3.49, -4.01, 23.22], [-1.73, -1.0, 23.07], [-0.06, -2.03, 24.19], [5.25, -16.97, 24.28], [-1.7, -2.95, 26.19], [5.07, -15.09, 7.18], [3.51, -15.98, 9.12], [6.86, -16.05, 9.01], [6.94, -14.0, 10.11], [3.45, -14.02, 10.25], [5.22, -15.0, 11.37], [6.89, -12.03, 11.32], [-1.73, -1.0, 13.42], [3.47, -16.01, 13.42], [-3.47, -2.0, 15.51], [6.93, -14.01, 15.51], [1.73, -15.01, 16.66], [5.2, -15.01, 16.66], [5.2, -13.01, 17.8], [3.47, -16.01, 17.8], [6.93, -14.01, 19.9], [5.2, -17.01, 19.9], [5.17, -15.03, 21.94], [3.5, -18.0, 22.0], [3.45, -16.02, 23.2], [5.2, -13.01, 23.05], [6.87, -14.04, 24.17], [3.53, -13.97, 24.26], [5.28, -14.93, 26.14], [3.04, -7.06, 50.1], [2.85, -9.69, 50.05], [0.43, -8.58, 50.4], [1.58, -10.41, 48.26], [-0.9, -9.34, 48.2], [4.19, -8.91, 48.13], [3.07, -7.05, 46.11], [2.84, -9.69, 46.11], [0.49, -8.54, 46.17], [1.56, -10.42, 44.09], [-0.84, -9.31, 44.09], [4.18, -8.91, 44.09], [3.08, -7.04, 42.05], [2.85, -9.68, 42.05], [0.5, -8.53, 42.05], [1.56, -10.42, 40.01], [-0.84, -9.31, 40.01], [4.18, -8.91, 40.01], [3.08, -7.04, 37.96], [2.85, -9.68, 37.96], [0.5, -8.53, 37.96], [1.56, -10.42, 35.92], [-0.84, -9.31, 35.92], [4.18, -8.91, 35.92], [3.07, -7.05, 33.9], [2.85, -9.68, 33.89], [0.49, -8.54, 33.85], [1.62, -10.39, 31.76], [-0.88, -9.33, 31.8], [4.22, -8.88, 31.9], [3.06, -7.05, 29.93], [2.87, -9.66, 29.96], [0.42, -8.57, 29.63], [5.21, -10.82, 50.1], [5.01, -13.44, 50.05], [2.6, -12.33, 50.4], [3.75, -14.17, 48.26], [1.27, -13.09, 48.2], [6.35, -12.66, 48.13], [5.24, -10.8, 46.11], [5.01, -13.44, 46.11], [2.66, -12.29, 46.17], [3.73, -14.17, 44.09], [1.33, -13.06, 44.09], [6.35, -12.66, 44.09], [5.24, -10.8, 42.05], [5.01, -13.43, 42.05], [2.67, -12.29, 42.05], [3.73, -14.17, 40.01], [1.33, -13.06, 40.01], [6.35, -12.66, 40.01], [5.24, -10.8, 37.96], [5.01, -13.43, 37.96], [2.67, -12.29, 37.96], [3.73, -14.17, 35.92], [1.33, -13.06, 35.92], [6.35, -12.66, 35.92], [5.23, -10.8, 33.9], [5.01, -13.43, 33.89], [2.66, -12.29, 33.85], [3.79, -14.14, 31.76], [1.28, -13.08, 31.8], [6.39, -12.64, 31.89], [5.22, -10.81, 29.93], [5.04, -13.42, 29.96], [2.58, -12.33, 29.64], [7.38, -14.57, 50.1], [-1.49, -2.18, 50.05], [4.77, -16.08, 50.4], [-2.75, -2.91, 48.26], [3.43, -16.85, 48.2], [-0.14, -1.4, 48.13], [7.4, -14.55, 46.11], [-1.49, -2.18, 46.11], [4.82, -16.05, 46.17], [-2.77, -2.92, 44.09], [3.5, -16.81, 44.09], [-0.15, -1.4, 44.09], [7.41, -14.55, 42.05], [-1.49, -2.18, 42.05], [4.83, -16.04, 42.05], [-2.77, -2.92, 40.01], [3.5, -16.81, 40.01], [-0.15, -1.4, 40.01], [7.41, -14.55, 37.96], [-1.49, -2.18, 37.96], [4.83, -16.04, 37.96], [-2.77, -2.92, 35.92], [3.5, -16.81, 35.92], [-0.15, -1.4, 35.92], [7.4, -14.56, 33.9], [-1.48, -2.18, 33.89], [4.82, -16.05, 33.85], [-2.71, -2.89, 31.76], [3.46, -16.84, 31.8], [-0.11, -1.38, 31.9], [7.39, -14.57, 29.93], [-1.45, -2.16, 29.96], [4.76, -16.09, 29.64], [0.88, -3.31, 50.1], [0.68, -5.94, 50.05], [-1.73, -4.82, 50.4], [-0.59, -6.66, 48.26], [-3.06, -5.59, 48.2], [2.02, -5.15, 48.13], [0.9, -3.3, 46.11], [0.67, -5.93, 46.11], [-1.68, -4.79, 46.17], [-0.6, -6.67, 44.09], [-3.0, -5.55, 44.09], [2.02, -5.16, 44.09], [0.91, -3.29, 42.05], [0.68, -5.93, 42.05], [-1.67, -4.78, 42.05], [-0.6, -6.67, 40.01], [-3.0, -5.55, 40.01], [2.02, -5.16, 40.01], [0.91, -3.29, 37.96], [0.68, -5.93, 37.96], [-1.67, -4.78, 37.96], [-0.6, -6.67, 35.92], [-3.0, -5.55, 35.92], [2.02, -5.16, 35.92], [0.9, -3.3, 33.9], [0.68, -5.93, 33.89], [-1.67, -4.79, 33.86], [-0.55, -6.63, 31.76], [-3.04, -5.58, 31.8], [2.06, -5.13, 31.9], [0.89, -3.3, 29.92], [0.71, -5.91, 29.96], [-1.74, -4.83, 29.63]], "largest_force_eV_per_A": 0.029}, "notes_on_the_results": {"warnings": ["Alone, the slab of RbDyO₂ has states deep in its gap, as a face that isn't fully reconstructed does. Its bare levels, the dipole and the work may therefore be far from a real surface's, and so may the line-up where the crystals hardly bond.", "Alone, the slab of NbFeSb has states deep in its gap, as a face that isn't fully reconstructed does. Its bare levels, the dipole and the work may therefore be far from a real surface's, and so may the line-up where the crystals hardly bond.", "The joined cell has next to no gap in r²SCAN, so the offsets depend on how the states there are filled."]}, "run_times": ["structure search with the learned potential PET-MAD and D3 (252 atoms): 346 s on 16 vCPUs (AMD EPYC).", "r²SCAN+rVV10 potentials and edges of a bulk crystal in our DFT code, 2 runs (3 to 4 atoms): 3 to 6 s each on 16 vCPUs (AMD EPYC).", "HSE06 band edges of a bulk crystal in our DFT code (4 atoms): 16 s on 16 vCPUs (AMD EPYC).", "HSE06 band edges of a bulk crystal in our DFT code (3 atoms): 11 s on 16 vCPUs (AMD EPYC).", "r²SCAN+rVV10 relaxation of a slab in our DFT code (252 atoms): 2,852 s on 60 vCPUs (AMD EPYC).", "r²SCAN+rVV10 single point of a slab in our DFT code (252 atoms): 801 s on 60 vCPUs (AMD EPYC).", "r²SCAN+rVV10 relaxation of a slab in our DFT code (120 atoms): 376 s on 16 vCPUs (AMD EPYC).", "r²SCAN+rVV10 single point of a slab in our DFT code, 2 runs (120 to 132 atoms): 178 to 241 s each on 16 vCPUs (Intel Xeon).", "r²SCAN+rVV10 relaxation of a slab in our DFT code (132 atoms): 1,216 s on 16 vCPUs (Intel Xeon)."]}